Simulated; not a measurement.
{"series": "Ordered monolayers: R–SH → RS* + H*; bare tetragonal SrTiO₃(001), TiO₂-ended; 4.95 molecules per nm²", "what_changes": "the tail", "about": "These values are gathered from the members' own records, and the series may have further members that aren't given here. A pair of members is compared in the methods that have both. The methods disagree on it if two put it in opposite orders, each by more than any stated margin, and it's otherwise too close to tell if one is within that margin. Signs are counted likewise. A percentage is null where the mean size is within the margin. Agreement between methods doesn't show that they're right.", "quantities": [{"quantity": "the energy of the equation, per molecule, in eV", "methods_and_checks": ["Plane-wave PAW DFT in VASP 6.6.1, at 0 K with no vibrations. rev-vdW-DF2 relaxed the structures, and r²SCAN+rVV10, optB88-vdW and BEEF-vdW are single points on those. These calculations missed our marks against measured monolayers, as their changes of work function are off by 69 to 87%, mostly too negative, and their energies are unchecked. A second, harder search of 55 random layers found a packing over 0.1 eV lower for 3 of them, by up to 0.3 eV (16%). It moved their changes of work function, which depend strongly on the packing, by about 0.14 eV (12%) on average, and by up to 1.6 eV."], "members": [{"member": "R = butyl", "note": "Protons moved as it relaxed. In each cell the molecules have given 2 to the face, where by the equation they give 3. The values are of the relaxed structure.", "rev-vdW-DF2": -1.32, "r²SCAN+rVV10": -1.45, "optB88-vdW": -1.52, "BEEF-vdW": -0.98}, {"member": "R = phenyl", "note": "Not every molecule has a bond to the face, going by distances. Protons moved as it relaxed. In each cell the molecules have given 2 to the face, where by the equation they give 3. The values are of the relaxed structure.", "rev-vdW-DF2": -1.18, "r²SCAN+rVV10": -1.34, "optB88-vdW": -1.38, "BEEF-vdW": -0.81}, {"member": "R = octyl", "note": "Protons moved as it relaxed. In each cell the molecules have given 2 to the face, where by the equation they give 3. The values are of the relaxed structure.", "rev-vdW-DF2": -1.63, "r²SCAN+rVV10": -1.78, "optB88-vdW": -1.97, "BEEF-vdW": -1.22}, {"member": "R = dodecyl", "note": "Protons moved as it relaxed. In each cell the molecules have given 2 to the face, where by the equation they give 3. The values are of the relaxed structure.", "rev-vdW-DF2": -1.95, "r²SCAN+rVV10": -2.1, "optB88-vdW": -2.43, "BEEF-vdW": -1.44}, {"member": "R = octadecyl", "note": "Protons moved as it relaxed. In each cell the molecules have given 2 to the face, where by the equation they give 3. The values are of the relaxed structure.", "rev-vdW-DF2": -2.54, "r²SCAN+rVV10": -2.7, "optB88-vdW": -3.24, "BEEF-vdW": -1.92}], "agreement": {"margin": 0.1, "all methods": {"on_each_member's_sign": {"agree": 5, "disagree": 0}, "on_each_pair's_order": {"agree": 10, "disagree": 0}}, "r²SCAN+rVV10 against rev-vdW-DF2": {"on_each_member's_sign": {"agree": 5, "disagree": 0}, "on_each_pair's_order": {"agree": 10, "disagree": 0}, "mean_difference": -0.15, "mean_absolute_difference_as_percent_of_the_mean_size": 8.7, "mean_absolute_difference_in_changes_between_members_as_percent_of_their_mean_size": 2.1}, "optB88-vdW against rev-vdW-DF2": {"on_each_member's_sign": {"agree": 5, "disagree": 0}, "on_each_pair's_order": {"agree": 10, "disagree": 0}, "mean_difference": -0.384, "mean_absolute_difference_as_percent_of_the_mean_size": 22.3, "mean_absolute_difference_in_changes_between_members_as_percent_of_their_mean_size": 38.2}, "BEEF-vdW against rev-vdW-DF2": {"on_each_member's_sign": {"agree": 5, "disagree": 0}, "on_each_pair's_order": {"agree": 10, "disagree": 0}, "mean_difference": 0.45, "mean_absolute_difference_as_percent_of_the_mean_size": 26.1, "mean_absolute_difference_in_changes_between_members_as_percent_of_their_mean_size": 20.9}}}, {"quantity": "the change of work function, in eV", "methods_and_checks": ["Plane-wave PAW DFT in VASP 6.6.1, at 0 K with no vibrations. rev-vdW-DF2 relaxed the structures, and r²SCAN+rVV10, optB88-vdW and BEEF-vdW are single points on those. These calculations missed our marks against measured monolayers, as their changes of work function are off by 69 to 87%, mostly too negative, and their energies are unchecked. A second, harder search of 55 random layers found a packing over 0.1 eV lower for 3 of them, by up to 0.3 eV (16%). It moved their changes of work function, which depend strongly on the packing, by about 0.14 eV (12%) on average, and by up to 1.6 eV."], "members": [{"member": "R = butyl", "note": "Protons moved as it relaxed. In each cell the molecules have given 2 to the face, where by the equation they give 3. The values are of the relaxed structure.", "rev-vdW-DF2": -0.27, "r²SCAN+rVV10": -0.14, "optB88-vdW": -0.27, "BEEF-vdW": -0.21}, {"member": "R = phenyl", "note": "Not every molecule has a bond to the face, going by distances. Protons moved as it relaxed. In each cell the molecules have given 2 to the face, where by the equation they give 3. The values are of the relaxed structure.", "rev-vdW-DF2": 0.4, "r²SCAN+rVV10": 0.58, "optB88-vdW": 0.39, "BEEF-vdW": 0.46}, {"member": "R = octyl", "note": "Protons moved as it relaxed. In each cell the molecules have given 2 to the face, where by the equation they give 3. The values are of the relaxed structure.", "rev-vdW-DF2": -0.28, "r²SCAN+rVV10": -0.15, "optB88-vdW": -0.27, "BEEF-vdW": -0.21}, {"member": "R = dodecyl", "note": "Protons moved as it relaxed. In each cell the molecules have given 2 to the face, where by the equation they give 3. The values are of the relaxed structure.", "rev-vdW-DF2": -0.38, "r²SCAN+rVV10": -0.26, "optB88-vdW": -0.37, "BEEF-vdW": -0.32}, {"member": "R = octadecyl", "note": "Protons moved as it relaxed. In each cell the molecules have given 2 to the face, where by the equation they give 3. The values are of the relaxed structure.", "rev-vdW-DF2": -0.28, "r²SCAN+rVV10": -0.15, "optB88-vdW": -0.28, "BEEF-vdW": -0.22}], "agreement": {"margin": 0.3, "all methods": {"on_each_member's_sign": {"agree": 1, "disagree": 0, "too_close_to_tell": 4}, "on_each_pair's_order": {"agree": 4, "disagree": 0, "too_close_to_tell": 6}}, "r²SCAN+rVV10 against rev-vdW-DF2": {"on_each_member's_sign": {"agree": 1, "disagree": 0, "too_close_to_tell": 4}, "on_each_pair's_order": {"agree": 4, "disagree": 0, "too_close_to_tell": 6}, "mean_difference": 0.138, "mean_absolute_difference_as_percent_of_the_mean_size": 42.9, "mean_absolute_difference_in_changes_between_members_as_percent_of_their_mean_size": 7.6}, "optB88-vdW against rev-vdW-DF2": {"on_each_member's_sign": {"agree": 2, "disagree": 0, "too_close_to_tell": 3}, "on_each_pair's_order": {"agree": 4, "disagree": 0, "too_close_to_tell": 6}, "mean_difference": 0.002, "mean_absolute_difference_as_percent_of_the_mean_size": 1.9, "mean_absolute_difference_in_changes_between_members_as_percent_of_their_mean_size": 3.2}, "BEEF-vdW against rev-vdW-DF2": {"on_each_member's_sign": {"agree": 2, "disagree": 0, "too_close_to_tell": 3}, "on_each_pair's_order": {"agree": 4, "disagree": 0, "too_close_to_tell": 6}, "mean_difference": 0.062, "mean_absolute_difference_as_percent_of_the_mean_size": 19.3, "mean_absolute_difference_in_changes_between_members_as_percent_of_their_mean_size": 1.3}}}]}